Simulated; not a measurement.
{"reaction": "SiHCl3 + SiH4 → SiH3SiHCl2 + HCl", "what": "Silylation in the gas: the SiH3 of SiH4 takes the place of Cl on Si, and that leaves with its H.", "about": "One reaction of two uncharged molecules in the gas. The first is a precursor for atomic layer or chemical vapour deposition, a fragment of one or the product of its earlier exchanges, and the other a co-reactant, etchant, by-product or radical that it may meet. Such reactions run where doses overlap, and are only analogues of those on a surface. The reaction was listed by rule, so the same pair may react faster in another way, and its molecules may never have been made. Each is taken as a monomer, though some, such as BH3 and many of Al's, dimerise. Formulas show which atoms are joined, and no multiple bonds.", "method": {"program": "PySCF 2.15.1, in Gaussian basis sets with density fitting. Elements beyond Kr have scalar-relativistic core potentials, and lighter ones no relativity.", "search": "The learned potential OrbMol-v2 searched each molecule's shapes, conformers and spins. It sought the path from random guesses with the bonds half made, and by drawing the free molecules together, and followed each saddle down on both sides. Isomers of one complex are taken to interconvert freely.", "structures": "The lowest few forms of each molecule and the lowest path's saddles were relaxed in ωB97X-D3(BJ), in def2-TZVP with def2-SVP on C and H. So were that path's intermediates, and the reactants' complex and the deepest one where the potential binds them by over 34 kJ/mol, in one whole spin. That functional also gave the harmonic vibrations (by finite differences), the dipoles, the Mayer bond orders and the Hirshfeld charges, whose free atoms are spherical, spin-restricted Hartree–Fock ones.", "energies": "Single points on those structures in def2-TZVPD, with no counterpoise correction. ωB97M-V is the main method, and each molecule has the spin that is lowest in it. Open shells are unrestricted, and so is a singlet saddle, pair's complex or molecule with a partly filled d shell, where ωB97X-D3(BJ) finds that lower. Those states were tested for stability only in that functional, from which the others start. The d⁰ molecules of Cr, Ru and Os were tested too, unless a doubt says otherwise, but are taken as open shells only where all four functionals prefer that by 8 kJ/mol or more, since exact exchange favours it. Other singlet molecules are restricted and untested. r²SCAN has no exact exchange, and usually puts barriers too low. Spin–orbit coupling is left out, but for the levels of free O, OH and halogen atoms, which are from separate first-order PBE0 runs in our DFT code.", "CCSD(T)": "On restricted Hartree–Fock orbitals with a frozen core, in def2-TZVPP, plus MP2's change on going to def2-QZVPP. It isn't extrapolated to a complete basis. Transition metals' outer s and p shells, and the d shells of Ga to Br and In to I, are correlated in these valence bases with no counterpoise correction, which overbinds their saddles and complexes (by up to 26 kJ/mol, or 39%, in a few tests in MP2).", "thermal_terms": "Ideal gases at 1 bar, of rigid rotors with unscaled harmonic vibrations, each in one conformer. The entropy of modes under about 100 cm⁻¹ is damped by Grimme's formula. All the methods share these terms.", "rates": "Transition-state theory from the free reactants over each saddle, with Eckart's tunnelling. That is in series with their meeting, as hard spheres 5 Å across, and with the products' parting, by detailed balance with such a meeting (or for a single product, with its falling apart at kT/h). They're forward rates, in the limit of high pressure, with any complex in a steady state. An error of 10 kJ/mol changes one eightfold at 300 °C. The shared entropies' error can be tenfold too, and isn't in the spread."}, "known_errors": ["Against measurements on small molecules, ωB97M-V missed three of our five marks. Its reaction enthalpies are off by 7 kJ/mol on average (8%) in 27 cases with no transition metal, which passed, and by 20 (24%) in 14 with one, which missed. Its 16 rates of abstraction are off threefold on average, which passed. Its 12 other rates are off twentyfold, and their changes between like cases by 106%, which missed. The worst are its only two of transition metals: Ti(NMe2)4 with NH3 is ten million times too slow, for no known reason, and Fe(CO)4 with H2, which changes spin, 20,000 times too fast. Its 20 activation energies are off by 7 kJ/mol (42%), which missed. In that order CCSD(T), which lacks that Ti case, is off by 6%, 16%, elevenfold, eightfold and 21%. Four more cases have no calculated rate. Nearly all the rates are of silanes and germanes, and none is of Mo, W, Ru, Rh or Ir, nor of an exchange between centres, a silylation, an addition to an oxo or a transfer of O.", "In 47 random cases with a rate, most of them small, a separate search from other random starts gave one over ten times higher in 1 (2%), by 300,000 times, and over ten times lower in 2.", "DFT refines only the potential's lowest saddle for a stage, unless that fails. "], "molecules": {"SiHCl3": {"spin": "singlet", "reacting_bonds": ["Si–Cl 2.03 Å, order 1.22"], "charges_e": ["Si +0.35"], "dipole_D": 0.83, "symmetry_number": 3}, "SiH4": {"spin": "singlet", "reacting_bonds": ["H–Si 1.48 Å, order 0.96"], "dipole_D": 0.0, "symmetry_number": 12}, "SiH3SiHCl2": {"spin": "singlet", "reacting_bonds": ["Si–Si 2.32 Å, order 0.93"], "charges_e": ["Si +0.26"], "dipole_D": 1.58, "symmetry_number": 1}, "HCl": {"spin": "singlet", "reacting_bonds": ["H–Cl 1.28 Å, order 0.99"], "dipole_D": 1.26, "symmetry_number": 1}}, "reaction_enthalpy_at_298_K_kJ_mol": {"ωB97M-V": 101.0, "PW6B95-D3(BJ)": 94.2, "PBE0-D3(BJ)": 85.9, "r²SCAN-D4": 95.8, "CCSD(T)": 96.0, "range": "15.1 kJ/mol, 16% of their mean size", "signs": "agree"}, "of_which_zero_point_kJ_mol": -3.5, "reaction_entropy_at_298_K_J_mol_K": 20.5, "ωB97M-V_reaction_free_energy_at_1_bar_kJ_mol": {"100 °C": 93.5, "200 °C": 91.6, "300 °C": 89.5, "400 °C": 87.3}, "paths": [{"whole_spin": "singlet", "tries": 192, "path": "The lowest found. A lower one may exist.", "stages": [{"saddle_between": "the reactants' complex and the products' complex, by descents in DFT", "imaginary_mode_cm-1": "961i", "enthalpy_over_the_free_reactants_at_298_K_kJ_mol": {"ωB97M-V": 255.6, "PW6B95-D3(BJ)": 238.9, "PBE0-D3(BJ)": 223.7, "r²SCAN-D4": 227.1, "CCSD(T)": 261.2, "range": "37.5 kJ/mol, 16% of their mean size", "signs": "agree"}, "of_which_zero_point_kJ_mol": -1.0, "entropy_at_298_K_J_mol_K": -128.7, "parting": ["Si–Cl 2.54 Å, order 0.52", "H–Si 1.75 Å, order 0.33"], "forming": ["Si–Si 2.58 Å, order 0.53", "H–Cl 1.69 Å, order 0.30"], "other_bonds_between_the_two": ["Si–H 1.68 Å, order 0.30"], "charge_on_the_first_reactants_atoms_e": -0.18, "structure_Å": "Cl 0.00 0.00 0.00; Si 1.30 0.83 1.30; H 2.42 1.64 0.84; Cl 0.10 3.07 1.13; Cl 2.31 -0.83 2.08; Si 0.31 0.82 3.68; H 1.53 0.85 4.50; H -0.32 -0.51 3.53; H 0.37 1.85 2.27; H -0.68 1.82 4.15"}]}], "rates": {"°C": [100, 200, 300, 400], "log10_rate_constant_cm3_per_molecule_and_s": {"ωB97M-V": [-48.7, -41.0, -36.0, -32.4], "PW6B95-D3(BJ)": [-46.3, -39.2, -34.5, -31.1], "PBE0-D3(BJ)": [-44.2, -37.5, -33.1, -29.9], "r²SCAN-D4": [-44.7, -37.9, -33.4, -30.2], "CCSD(T)": [-49.4, -41.6, -36.5, -32.8], "range": [5.2, 4.1, 3.4, 2.9]}, "ωB97M-V_log10_chance_per_collision": [-39.3, -31.7, -26.7, -23.2], "ωB97M-V_limited_at_300_°C_by": "a saddle", "ωB97M-V_tunnelling_factor_at_the_highest_saddle": [1.9, 1.5, 1.3, 1.2]}, "run_times": ["search over shapes, conformers and spins, with the learned potential OrbMol-v2, 4 runs (2 to 8 atoms): 10 to 18 s each on 4 vCPUs (AMD EPYC, Intel Xeon).", "ωB97X-D3(BJ) relaxations and vibrations, and single points in four functionals, in PySCF, 2 runs (5 to 8 atoms): 83 to 135 s each on 8 vCPUs (AMD EPYC, Intel Xeon).", "ωB97X-D3(BJ) relaxations and vibrations, and single points in four functionals, in PySCF, 2 runs (2 to 5 atoms): 8 to 24 s each on 4 vCPUs (AMD EPYC).", "search for a reaction's path, with the learned potential OrbMol-v2, 2 runs (10 atoms): 256 to 284 s each on 16 vCPUs (AMD EPYC, Intel Xeon).", "ωB97X-D3(BJ) saddle search and vibrations, and single points in four functionals, in PySCF (10 atoms): 806 s on 8 vCPUs (AMD EPYC).", "CCSD(T) in a triple-zeta basis, and MP2 in that and a quadruple-zeta one, in PySCF, 2 runs (8 to 10 atoms): 173 to 590 s each on 8 vCPUs (AMD EPYC, Intel Xeon).", "CCSD(T) in a triple-zeta basis, and MP2 in that and a quadruple-zeta one, in PySCF, 3 runs (2 to 5 atoms): 4 to 143 s each on 4 vCPUs (AMD EPYC)."]}